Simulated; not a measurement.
{"series": "Vacancies, alone or with a guest, diffusing along the Σ5 (210)[001] symmetric tilt boundary of Si (diamond)", "what_changes": "the moving element or its charge", "about": "These values are gathered from the members' own records, and the series may have further members that aren't given here. A pair of members is compared in the methods that have both. The methods disagree on it if two put it in opposite orders, each by more than any stated margin, and it's otherwise too close to tell if one is within that margin. Signs are counted likewise. A percentage is null where the mean size is within the margin. Agreement between methods doesn't show that they're right.", "quantities": [{"quantity": "migration barrier in the easiest direction, in eV", "methods_and_checks": ["r²SCAN forms and saddles in the DFT code, from a learned potential's search, with the other methods as single points on those structures, scaled to their own lattices. They're at 0 K, with one defect in a small periodic cell. Each migration barrier counts from the lowest state in its own cell, so a boundary that binds the mover can have a higher one than the crystal and still carry more. A migration barrier leaves out the cost of forming the defect. A charged cell has no correction for its images. DD-PBE0 is a dielectric-dependent hybrid, whose share of exact exchange, 0.085, is one over r²SCAN's electronic permittivity of the host. Too few measurements could be compared to pass or fail our migration barriers in semiconductors. The mean error of r²SCAN was 1.39 eV for 5 activation energies of guests in polycrystalline Si, two of them of one guest (51% of their size, with 4 of ours too low). A dopant's measured one includes the cost of forming the defect that carries it, which a migration barrier doesn't. Counted instead from the dopant on its site, as we did only afterwards, As's two values are 30 and 33% too low."], "members": [{"member": "Ge in place of Si, with one Si vacancy, at charge 0", "r²SCAN": 2.14, "HSE06": 2.34, "DD-PBE0": 2.14, "PBEsol": 1.79}, {"member": "As in place of Si, with one Si vacancy, at charge 0", "r²SCAN": 1.91, "HSE06": 1.95, "DD-PBE0": 1.77, "PBEsol": 1.37}, {"member": "Sb in place of Si, with one Si vacancy, at charge 0", "r²SCAN": 2.0, "HSE06": 2.01, "DD-PBE0": 1.87, "PBEsol": 1.55}], "agreement": {"margin": 0.05, "all methods": {"on_each_member's_sign": {"agree": 3, "disagree": 0}, "on_each_pair's_order": {"agree": 3, "disagree": 0}}, "HSE06 against r²SCAN": {"on_each_member's_sign": {"agree": 3, "disagree": 0}, "on_each_pair's_order": {"agree": 3, "disagree": 0}, "mean_difference": 0.0833, "mean_absolute_difference_as_percent_of_the_mean_size": 4.1, "mean_absolute_difference_in_changes_between_members_as_percent_of_their_mean_size": 82.6}, "DD-PBE0 against r²SCAN": {"on_each_member's_sign": {"agree": 3, "disagree": 0}, "on_each_pair's_order": {"agree": 3, "disagree": 0}, "mean_difference": -0.09, "mean_absolute_difference_as_percent_of_the_mean_size": 4.5, "mean_absolute_difference_in_changes_between_members_as_percent_of_their_mean_size": 60.9}, "PBEsol against r²SCAN": {"on_each_member's_sign": {"agree": 3, "disagree": 0}, "on_each_pair's_order": {"agree": 3, "disagree": 0}, "mean_difference": -0.447, "mean_absolute_difference_as_percent_of_the_mean_size": 22.1, "mean_absolute_difference_in_changes_between_members_as_percent_of_their_mean_size": 82.6}}}, {"quantity": "segregation energy of the lowest state, in eV (negative where it's bound)", "methods_and_checks": ["r²SCAN forms and saddles in the DFT code, from a learned potential's search, with the other methods as single points on those structures, scaled to their own lattices. They're at 0 K, with one defect in a small periodic cell. Each migration barrier counts from the lowest state in its own cell, so a boundary that binds the mover can have a higher one than the crystal and still carry more. A migration barrier leaves out the cost of forming the defect. A charged cell has no correction for its images. DD-PBE0 is a dielectric-dependent hybrid, whose share of exact exchange, 0.085, is one over r²SCAN's electronic permittivity of the host. Too few measurements could be compared to pass or fail our migration barriers in semiconductors. The mean error of r²SCAN was 1.39 eV for 5 activation energies of guests in polycrystalline Si, two of them of one guest (51% of their size, with 4 of ours too low). A dopant's measured one includes the cost of forming the defect that carries it, which a migration barrier doesn't. Counted instead from the dopant on its site, as we did only afterwards, As's two values are 30 and 33% too low."], "members": [{"member": "Ge in place of Si, with one Si vacancy, at charge 0", "r²SCAN": -1.87, "HSE06": -2.02, "DD-PBE0": -1.83, "PBEsol": -1.56}, {"member": "As in place of Si, with one Si vacancy, at charge 0", "r²SCAN": -1.19, "HSE06": -1.27, "DD-PBE0": -1.16, "PBEsol": -0.98}, {"member": "Sb in place of Si, with one Si vacancy, at charge 0", "r²SCAN": -1.39, "HSE06": -1.46, "DD-PBE0": -1.35, "PBEsol": -1.16}], "agreement": {"margin": 0.05, "all methods": {"on_each_member's_sign": {"agree": 3, "disagree": 0}, "on_each_pair's_order": {"agree": 3, "disagree": 0}}, "HSE06 against r²SCAN": {"on_each_member's_sign": {"agree": 3, "disagree": 0}, "on_each_pair's_order": {"agree": 3, "disagree": 0}, "mean_difference": -0.1, "mean_absolute_difference_as_percent_of_the_mean_size": 6.7, "mean_absolute_difference_in_changes_between_members_as_percent_of_their_mean_size": 11.8}, "DD-PBE0 against r²SCAN": {"on_each_member's_sign": {"agree": 3, "disagree": 0}, "on_each_pair's_order": {"agree": 3, "disagree": 0}, "mean_difference": 0.0367, "mean_absolute_difference_as_percent_of_the_mean_size": 2.5, "mean_absolute_difference_in_changes_between_members_as_percent_of_their_mean_size": 1.5}, "PBEsol against r²SCAN": {"on_each_member's_sign": {"agree": 3, "disagree": 0}, "on_each_pair's_order": {"agree": 3, "disagree": 0}, "mean_difference": 0.25, "mean_absolute_difference_as_percent_of_the_mean_size": 16.9, "mean_absolute_difference_in_changes_between_members_as_percent_of_their_mean_size": 14.7}}}, {"quantity": "migration barrier in the easiest direction less the perfect crystal's, in eV", "methods_and_checks": ["r²SCAN forms and saddles in the DFT code, from a learned potential's search, with the other methods as single points on those structures, scaled to their own lattices. They're at 0 K, with one defect in a small periodic cell. Each migration barrier counts from the lowest state in its own cell, so a boundary that binds the mover can have a higher one than the crystal and still carry more. A migration barrier leaves out the cost of forming the defect. A charged cell has no correction for its images. DD-PBE0 is a dielectric-dependent hybrid, whose share of exact exchange, 0.085, is one over r²SCAN's electronic permittivity of the host. Too few measurements could be compared to pass or fail our migration barriers in semiconductors. The mean error of r²SCAN was 1.39 eV for 5 activation energies of guests in polycrystalline Si, two of them of one guest (51% of their size, with 4 of ours too low). A dopant's measured one includes the cost of forming the defect that carries it, which a migration barrier doesn't. Counted instead from the dopant on its site, as we did only afterwards, As's two values are 30 and 33% too low."], "members": [{"member": "Ge in place of Si, with one Si vacancy, at charge 0", "r²SCAN": 1.63, "HSE06": 1.73, "DD-PBE0": 1.57, "PBEsol": 1.45}, {"member": "As in place of Si, with one Si vacancy, at charge 0", "r²SCAN": 0.77, "HSE06": 0.78, "DD-PBE0": 0.66, "PBEsol": 0.4}, {"member": "Sb in place of Si, with one Si vacancy, at charge 0", "r²SCAN": 0.77, "HSE06": 0.77, "DD-PBE0": 0.72, "PBEsol": 0.66}], "agreement": {"margin": 0.05, "all methods": {"on_each_member's_sign": {"agree": 3, "disagree": 0}, "on_each_pair's_order": {"agree": 2, "disagree": 0, "too_close_to_tell": 1}}, "HSE06 against r²SCAN": {"on_each_member's_sign": {"agree": 3, "disagree": 0}, "on_each_pair's_order": {"agree": 2, "disagree": 0, "too_close_to_tell": 1}, "mean_difference": 0.0367, "mean_absolute_difference_as_percent_of_the_mean_size": 3.5, "mean_absolute_difference_in_changes_between_members_as_percent_of_their_mean_size": 11.6}, "DD-PBE0 against r²SCAN": {"on_each_member's_sign": {"agree": 3, "disagree": 0}, "on_each_pair's_order": {"agree": 2, "disagree": 0, "too_close_to_tell": 1}, "mean_difference": -0.0733, "mean_absolute_difference_as_percent_of_the_mean_size": 6.9, "mean_absolute_difference_in_changes_between_members_as_percent_of_their_mean_size": 7.0}, "PBEsol against r²SCAN": {"on_each_member's_sign": {"agree": 3, "disagree": 0}, "on_each_pair's_order": {"agree": 2, "disagree": 0, "too_close_to_tell": 1}, "mean_difference": -0.22, "mean_absolute_difference_as_percent_of_the_mean_size": 20.8, "mean_absolute_difference_in_changes_between_members_as_percent_of_their_mean_size": 30.2}}}, {"quantity": "activation energy of that mover's dilute flux in the easiest direction less the perfect crystal's, in eV (with the segregation energy counted)", "methods_and_checks": ["r²SCAN forms and saddles in the DFT code, from a learned potential's search, with the other methods as single points on those structures, scaled to their own lattices. They're at 0 K, with one defect in a small periodic cell. Each migration barrier counts from the lowest state in its own cell, so a boundary that binds the mover can have a higher one than the crystal and still carry more. A migration barrier leaves out the cost of forming the defect. A charged cell has no correction for its images. DD-PBE0 is a dielectric-dependent hybrid, whose share of exact exchange, 0.085, is one over r²SCAN's electronic permittivity of the host. Too few measurements could be compared to pass or fail our migration barriers in semiconductors. The mean error of r²SCAN was 1.39 eV for 5 activation energies of guests in polycrystalline Si, two of them of one guest (51% of their size, with 4 of ours too low). A dopant's measured one includes the cost of forming the defect that carries it, which a migration barrier doesn't. Counted instead from the dopant on its site, as we did only afterwards, As's two values are 30 and 33% too low."], "members": [{"member": "Ge in place of Si, with one Si vacancy, at charge 0", "r²SCAN": -0.24, "HSE06": -0.3, "DD-PBE0": -0.26, "PBEsol": -0.11}, {"member": "As in place of Si, with one Si vacancy, at charge 0", "r²SCAN": -0.42, "HSE06": -0.49, "DD-PBE0": -0.49, "PBEsol": -0.58}, {"member": "Sb in place of Si, with one Si vacancy, at charge 0", "r²SCAN": -0.63, "HSE06": -0.69, "DD-PBE0": -0.63, "PBEsol": -0.5}], "agreement": {"margin": 0.05, "all methods": {"on_each_member's_sign": {"agree": 3, "disagree": 0}, "on_each_pair's_order": {"agree": 2, "disagree": 1}}, "HSE06 against r²SCAN": {"on_each_member's_sign": {"agree": 3, "disagree": 0}, "on_each_pair's_order": {"agree": 3, "disagree": 0}, "mean_difference": -0.0633, "mean_absolute_difference_as_percent_of_the_mean_size": 14.7, "mean_absolute_difference_in_changes_between_members_as_percent_of_their_mean_size": 2.6}, "DD-PBE0 against r²SCAN": {"on_each_member's_sign": {"agree": 3, "disagree": 0}, "on_each_pair's_order": {"agree": 3, "disagree": 0}, "mean_difference": -0.03, "mean_absolute_difference_as_percent_of_the_mean_size": 7.0, "mean_absolute_difference_in_changes_between_members_as_percent_of_their_mean_size": 17.9}, "PBEsol against r²SCAN": {"on_each_member's_sign": {"agree": 3, "disagree": 0}, "on_each_pair's_order": {"agree": 2, "disagree": 1}, "mean_difference": 0.0333, "mean_absolute_difference_as_percent_of_the_mean_size": 32.6, "mean_absolute_difference_in_changes_between_members_as_percent_of_their_mean_size": 74.4}}}]}